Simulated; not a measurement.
{"series": "The size of a vacancy of Al in crystals with a gap, at the charge -2", "what_changes": "the host", "about": "These values are gathered from the members' own records, and the series may have further members that aren't given here. A pair of members is compared in the methods that have both. The methods disagree on it if two put it in opposite orders, each by more than any stated margin, and it's otherwise too close to tell if one is within that margin. Signs are counted likewise. A percentage is null where the mean size is within the margin. Agreement between methods doesn't show that they're right.", "quantities": [{"quantity": "the relaxation volume with the Fermi level tied to the valence band's edge, in Å³", "methods_and_checks": ["Plane-wave PAW DFT, from supercells' stresses, with each method on its own lattice. Against measurements, and as a share of their mean size, HSE06 missed the volumes of 12 dopants in Si, Ge, GaAs and diamond by 20% on average, the pressure shifts of 16 levels in Si, Ge, GaAs and InP by 19%, and the traceless dipoles of 6 defects in Si and diamond by 26%, with every clear sign right. Most of those levels' shifts are largely the band's own. No other host was checked, and so no oxide or nitride."], "members": [{"member": "wurtzite AlN", "HSE06": 5.7, "DD-r²SCAN": 5.6, "r²SCAN": 5.2}, {"member": "α-Al2O3", "HSE06": 5.3, "DD-r²SCAN": 5.1, "HSEsol": 4.7}, {"member": "θ-Al2O3", "HSE06": -1.4, "DD-r²SCAN": -1.8, "r²SCAN": -1.8}], "agreement": {"margin": 0.7, "all methods": {"on_each_member's_sign": {"agree": 3, "disagree": 0}, "on_each_pair's_order": {"agree": 2, "disagree": 0, "too_close_to_tell": 1}}, "DD-r²SCAN against HSE06": {"on_each_member's_sign": {"agree": 3, "disagree": 0}, "on_each_pair's_order": {"agree": 2, "disagree": 0, "too_close_to_tell": 1}, "mean_difference": -0.233, "mean_absolute_difference_as_percent_of_the_mean_size": 5.6, "mean_absolute_difference_in_changes_between_members_as_percent_of_their_mean_size": 4.2}, "r²SCAN against HSE06": {"on_each_member's_sign": {"agree": 2, "disagree": 0}, "on_each_pair's_order": {"agree": 1, "disagree": 0}, "mean_difference": -0.45, "mean_absolute_difference_as_percent_of_the_mean_size": 12.7, "mean_absolute_difference_in_changes_between_members_as_percent_of_their_mean_size": 1.4}}}]}